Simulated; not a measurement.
{"property": "segregation of a dopant, solute or vacancy to a planar fault", "host": "Nb", "host_structure": "bcc", "fault": "coherent twin boundary on (1 1 2)", "guest": "P on a site of Nb", "series": ["Guests on sites of Nb at the coherent twin boundary on (1 1 2) in bcc Nb"], "definition": "A segregation energy is that of the cell with the guest at a site, less that with it at the reference, 8.8 Å from the fault's middle. A negative one means that the fault binds the guest. The crystal is mirrored across the boundary. As the clean fault relaxed, its two sides moved 0.5 Å sideways from the ideal structure's.", "method": "r²SCAN, with plane waves and PAW, in a fixed periodic cell of 156 sites, in which the faults lie 18 Å apart and the guest 9.3 Å from its images. The learned potential PET-MAD, which knows no charge, relaxed 15 starts, with the guest or its neighbours pushed off each site. r²SCAN relaxed every atom, from each ideal site, keeping each start's symmetry, with each grain's centre held sideways. The plane waves faded out smoothly about a cutoff of 330 eV, with Gaussian smearing of 0.2 eV, and energies are taken to zero width. It was relaxed on 4×4×1 k-points, and its energy is on 7×6×2 (generalised). The DFT code's search for lower electronic states ran on each final structure, on the coarser mesh, and included magnetic ones. PBEsol and RPBE repeated the main sites as single points on r²SCAN's structures, at 300 and 300 eV. The structures were scaled by 0.991 for PBEsol and 1.008 for RPBE, which brings the pure host to that functional's own volume. There is no spin–orbit coupling, and no vibration or temperature. Neighbours are listed out to 3.49 Å, or to 1.22 times the nearest one's distance if that is more.", "known_errors": "These segregation energies haven't been checked against measurements. Wider or longer cells, or denser k-meshes, moved the energies of ten substitutional solutes in nonmagnetic elemental metals by 0.005 eV (5%) on average, and at most by 0.02. Larger cells weren't tried in compounds. A search with three times the starts and no symmetry changed one of 13 cases drawn at random, none of them an interstitial, by over 0.01 eV. That was Ni in TiN, by 0.06, which can leave its site in several directions. A metal's expansion is an estimate, corrected by the finer mesh's stress and a guessed stiffness, and can differ by 0.05 Å from its relaxed structure's.", "doubts": ["Some of these results are doubtful; see the notes after them."], "segregation_energy_on_the_site_nearest_the_fault's_middle_eV": {"r2SCAN": -0.227, "PBEsol": -0.198, "RPBE": -0.215}, "agreement": "The methods agree on the sign. They span 0.029, or 14% of their mean size.", "lowest_site_near_the_fault": {"height_ang": -2.06, "segregation_energy_eV": {"r2SCAN": -0.271, "PBEsol": -0.218, "RPBE": -0.27}}, "sites": [{"height_ang": -0.68, "segregation_energy_eV": {"r2SCAN": -0.227, "PBEsol": -0.198, "RPBE": -0.215}, "r2SCAN": {"without_the_guest": {"neighbours_ang": "1 Nb at 2.805, 2 Nb at 2.842, 2 Nb at 2.861, 1 Nb at 2.908, 4 Nb at 3.060, 1 Nb at 3.242, 2 Nb at 3.380", "bader_charge_e": 0.01}, "neighbours_ang": "1 Nb at 2.732, 1 Nb at 2.750, 1 Nb at 2.755, 2 Nb at 2.766, 1 Nb at 2.783, 2 Nb at 3.013, 2 Nb at 3.084, 1 Nb at 3.096, 2 Nb at 3.337", "move_off_the_site_ang": 0.15, "bader_charge_e": -1.41, "segregation_on_the_coarser_mesh_eV": -0.205}}, {"height_ang": -2.06, "segregation_energy_eV": {"r2SCAN": -0.271, "PBEsol": -0.218, "RPBE": -0.27}, "r2SCAN": {"without_the_guest": {"neighbours_ang": "1 Nb at 2.805, 1 Nb at 2.829, 4 Nb at 2.844, 2 Nb at 2.861, 1 Nb at 3.287, 2 Nb at 3.299, 2 Nb at 3.380", "bader_charge_e": -0.03}, "neighbours_ang": "1 Nb at 2.651, 1 Nb at 2.738, 2 Nb at 2.746, 1 Nb at 2.789, 1 Nb at 2.869, 2 Nb at 2.901, 1 Nb at 2.944, 2 Nb at 3.178", "move_off_the_site_ang": 0.28, "bader_charge_e": -1.45, "segregation_on_the_coarser_mesh_eV": -0.259}}, {"height_ang": -3.38, "segregation_energy_eV": {"r2SCAN": 0.124}, "r2SCAN": {"without_the_guest": {"neighbours_ang": "2 Nb at 2.846, 1 Nb at 2.851, 2 Nb at 2.861, 2 Nb at 2.866, 1 Nb at 2.908, 1 Nb at 3.242, 2 Nb at 3.289, 2 Nb at 3.299, 1 Nb at 3.320", "bader_charge_e": 0.02}, "neighbours_ang": "1 Nb at 2.775, 2 Nb at 2.780, 1 Nb at 2.796, 3 Nb at 2.861, 1 Nb at 2.889, 1 Nb at 3.105, 2 Nb at 3.158, 2 Nb at 3.362, 1 Nb at 3.397", "move_off_the_site_ang": 0.14, "bader_charge_e": -1.4, "segregation_on_the_coarser_mesh_eV": 0.147}}, {"height_ang": -7.44, "segregation_energy_eV": {"r2SCAN": -0.037}, "r2SCAN": {"without_the_guest": {"neighbours_ang": "5 Nb at 2.859, 3 Nb at 2.866, 1 Nb at 3.295, 4 Nb at 3.304, 1 Nb at 3.319", "bader_charge_e": 0.0}, "neighbours_ang": "2 Nb at 2.798, 3 Nb at 2.809, 2 Nb at 2.838, 1 Nb at 2.863, 1 Nb at 3.220, 2 Nb at 3.232, 2 Nb at 3.309, 1 Nb at 3.321", "move_off_the_site_ang": 0.05, "bader_charge_e": -1.41, "segregation_on_the_coarser_mesh_eV": -0.056}}, {"height_ang": -8.78, "role": "the reference", "stands_at_eV": 0.0, "r2SCAN": {"without_the_guest": {"neighbours_ang": "8 Nb at 2.861, 6 Nb at 3.305", "bader_charge_e": 0.0}, "neighbours_ang": "2 Nb at 2.800, 4 Nb at 2.822, 2 Nb at 2.829, 2 Nb at 3.256, 4 Nb at 3.274", "move_off_the_site_ang": 0.0, "bader_charge_e": -1.41}}], "relaxation_volume_at_the_reference_from_the_cell's_pressure_r2SCAN_ang3": -7.2, "clean_fault_r2SCAN": {"energy_mJ_per_m2": 239, "expansion_along_the_normal_ang": 0.03, "volume_for_each_site_ang3": 18.06}, "perfect_crystal_r2SCAN": {"space_group": "Im-3m (229)", "unstrained_cell_to_which_the_indices_refer": {"a_ang": 3.304, "b_ang": 3.304, "c_ang": 3.304, "alpha": 90.0, "beta": 90.0, "gamma": 90.0}, "bulk_modulus_at_fixed_shape_and_sites_GPa": 174}, "structures_r2SCAN": {"about": "The atoms are those nearest the guest, in Å from it, with z along the fault's normal.", "cell_ang": [[0.0, -9.344, 0.0], [8.583, 4.672, 0.0], [0.0, 0.0, 35.13]], "at_a_height_of_-0.68_ang": ["P 0.000 0.000 0.000", "Nb -1.033 0.000 -2.529", "Nb -2.747 0.000 0.130", "Nb -0.425 0.000 2.722", "Nb 0.867 -2.316 -1.240", "Nb 0.867 2.316 -1.240", "Nb 2.778 0.000 0.173", "Nb -1.343 2.283 1.436", "Nb -1.343 -2.283 1.436", "Nb 1.509 -2.264 1.453", "Nb 1.509 2.264 1.453", "Nb 1.807 0.000 -2.514", "Nb -1.984 2.372 -1.255", "Nb -1.984 -2.372 -1.255", "Nb 2.483 0.000 2.952", "Nb -3.359 0.000 2.840", "Nb -0.044 -2.342 -3.907", "Nb -0.044 2.342 -3.907", "Nb 3.740 -2.331 -1.210", "Nb 3.740 2.331 -1.210", "Nb -3.865 0.000 -2.567", "Nb 0.057 4.672 0.100", "Nb 0.452 -2.294 4.153", "Nb 0.452 2.294 4.153", "Nb -4.207 2.332 1.476", "Nb -4.207 -2.332 1.476"], "at_the_reference": ["P 0.000 0.000 0.000", "Nb 0.933 0.000 2.640", "Nb -0.933 0.000 -2.640", "Nb 0.942 -2.308 -1.323", "Nb -0.942 2.308 1.323", "Nb 0.942 2.308 -1.323", "Nb -0.942 -2.308 1.323", "Nb 2.829 0.000 0.002", "Nb -2.829 0.000 -0.002", "Nb 1.890 0.000 -2.651", "Nb -1.890 0.000 2.651", "Nb 1.889 -2.323 1.324", "Nb -1.889 2.323 -1.324", "Nb 1.889 2.323 1.324", "Nb -1.889 -2.323 -1.324", "Nb -0.003 -2.331 4.024", "Nb 0.003 -2.331 -4.024", "Nb -0.003 2.331 4.024", "Nb 0.003 2.331 -4.024", "Nb 3.804 0.000 2.682", "Nb -3.804 0.000 -2.682", "Nb 0.000 4.672 0.000", "Nb -3.823 2.344 1.327", "Nb 3.823 -2.344 -1.327", "Nb -3.823 -2.344 1.327", "Nb 3.823 2.344 -1.327"]}, "notes_on_the_results": {"doubts": ["The two farthest sites differ by 0.037 eV, or 14% of the largest energy near the fault, so the reference is that uncertain."]}, "run_times": ["r²SCAN relaxation of the perfect crystal, in the DFT code (1 atoms): 10 s on 8 vCPUs (AMD EPYC).", "a search of a boundary's structures on the learned potential PET-MAD (26 atoms): 52 s on 16 vCPUs (AMD EPYC).", "r²SCAN relaxation of a fault, with single points of it and of the perfect crystal, in the DFT code (26 atoms): 2,596 s on 16 vCPUs (Intel Xeon).", "a search of a guest's sites and forms on the learned potential PET-MAD (156 atoms): 58 s on 16 vCPUs (AMD EPYC).", "r²SCAN runs of the wide cell without a guest, in the DFT code, 2 runs (156 atoms): 192 to 1,792 s each on 16 vCPUs (AMD EPYC 9755).", "r²SCAN relaxation and single point of a guest at one site, in the DFT code, 5 runs (156 atoms): 58 to 66 s each on one H100.", "PBEsol search for the perfect crystal's volume, in the DFT code (1 atoms): 4 s on 8 vCPUs (AMD EPYC).", "PBEsol single points on r²SCAN's structures, in the DFT code, 3 runs (156 atoms): 772 to 1,545 s each on 16 vCPUs (AMD EPYC, Intel Xeon).", "RPBE search for the perfect crystal's volume, in the DFT code (1 atoms): 4 s on 8 vCPUs (AMD EPYC).", "RPBE single points on r²SCAN's structures, in the DFT code, 3 runs (156 atoms): 891 to 2,095 s each on 16 vCPUs (AMD EPYC, Intel Xeon, Intel Xeon Platinum 8488C)."]}